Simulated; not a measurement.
{"formula": "LaAgAl2", "space_group": "R-3m", "property": "Bader charges", "method": {"name": "r²SCAN, with Bader's analysis of the density", "program": "our DFT code", "known_error": "In our tests on over 100 crystals, our DFT code's and VASP's mean charges of an element differed by 0.01 e in the median, and by about 0.3 e at most, in perchlorates, where our DFT code's match a calculation with all the electrons."}, "notes": ["Sites are numbered by element in the order of the structure's list, and are given only where an element's atoms differ by 0.05 e or more.", "A Bader charge is not an oxidation state: in a salt it's usually smaller, and in an alloy it also counts how the atoms share the space.", "Our own script averages the atoms' charges, and gives any maximum of the density on a bond between two like atoms of a non-metal or metalloid to those atoms.", "Electrons between the atoms, as in an electride, count as an atom's unless the density has a maximum there."], "structure": {"cell": {"a": 5.7, "c": 27.177}, "sites": [["La", "3a", 0, 0, 0], ["La", "6c", 0, 0, 0.1426], ["Ag", "3b", 0, 0, 0.5], ["Ag", "6c", 0, 0, 0.3354], ["Al", "18h", 0.1642, 0.8358, 0.2521]], "relaxed_in": "r²SCAN", "starting_structure": "a guess, made by putting other elements into another crystal's structure, and relaxing or resizing it with learned potentials"}, "values": {"mean_charges_e": {"La": 1.25, "Ag": -1.28, "Al": 0.01}, "charges_of_unlike_sites_e": {"La1": 1.46, "La2": 1.15, "Ag1": -1.17, "Ag2": -1.33}, "mean_basin_volumes_Å3": {"La": 23.4, "Ag": 24.4, "Al": 18.6}}, "ground_state": {"method": "r²SCAN", "program": "our DFT code", "energy_above_hull_meV_per_atom": 17, "magnetic_order": "none"}, "run_times": {"this_property": ["Our DFT code, r²SCAN single point with Bader charges (12 atoms, 392 k-points): 30 s on 4 vCPUs (AMD EPYC)."]}}